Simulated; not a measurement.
{"material": "Pm-3m LaAlO₃(110) on P2₁/m PbTi₃O₇(100)", "family": "junctions of semiconductors and insulators", "design": {"substrate": "PbTi3O7", "film": "LaAlO3 Pm-3m", "fit": 1}, "method": "One abrupt interface between two stoichiometric slabs in vacuum, at 0 K, with the film strained to the substrate. Indices are on the axes of each space group's standard setting. Each crystal was relaxed beforehand in r²SCAN+rVV10 in VASP. The learned potential PET-MAD ranked its faces and endings, and with D3 chose the arrangement, and but for magnetic metals and some other magnets set the film's thinning and inner displacements and each slab's far face, which DFT holds as they are. r²SCAN+rVV10 in our DFT code (PAW, 480 eV, dipole correction) relaxed up to 6 Å on each side of the interface, and the same atoms of each slab alone, for up to three pairs of endings. The values are those of the pair with the highest work of separation less the cost of its two cuts, which is the potential's less what the bare slabs gain in DFT. Band edges are those of the unstrained bulk crystals in HSE06, plus any spin–orbit shift from r²SCAN in VASP, lined up by the atoms' potentials in each slab's middle, and followed to the interface along any field there.", "check_against_measurements": {"summary": "The valence offsets were compared with published measurements on 103 pairs, whatever face was measured, and the conduction offsets on 40, many of them derived from measured gaps. They were 0.91 and 0.93 eV off (root mean square). Half of the valence offsets were within 0.38 eV, but 19 missed by over 1 eV, and the worst by 3.9 eV. Sorted afterwards, those with a face that is said to be made neutral by a partly filled plane, or with a warning of a field, did no better than predicting no change, and those with a gap of over 6 eV were about 1.2 eV off. The work and the dipole are unchecked. About a fifth of the library was added after this comparison: most of its magnets, ordered alloys and semimetals, every crystal of over 24 atoms, and those with Pr, Nd or a noble gas.", "properties": {"valence offset": {"bar": "missed, with a mean error in a change of 0.92 eV, against a bar of 0.35 and 1.76 for predicting no change", "least_change_taken_as_resolved": "0.95 eV"}, "conduction offset": {"bar": "missed, with a mean error in a change of 0.70 eV, against a bar of 0.35 and 1.42 for predicting no change", "least_change_taken_as_resolved": "0.95 eV"}}}, "warnings": ["Nothing tests how far the two crystals would react in time, or whether this interface could be grown. Other faces, endings or oxygen contents can give very different values."], "caution": "Some of these results are doubtful; see the notes after them.", "substrate": {"formula": "PbTi3O7", "space_group": "P2_1/m", "lattice_lengths_A": [6.585, 3.808, 10.722], "face": "(100)", "cells_in_the_ending": 1, "outer_planes_before_relaxing": "PbO, O at 1.0 Å, TiO₂ at 1.6 Å, Ti at 2.0 Å (the cut goes through a plane of Pb₂O, and leaves it partly filled, with PbO)", "on_the_relaxed_bare_face": "each element's outermost atom lies at a depth of 0.0 Å for Pb, 0.3 Å for O and 1.8 Å for Ti", "hse06_gap_eV": 3.29, "r2scan_rvv10_gap_without_spin_orbit_coupling_eV": 2.32, "spin_orbit_coupling_included": true, "bare_ionisation_energy_eV": 5.73, "bare_electron_affinity_eV": 2.44}, "film": {"formula": "LaAlO3", "space_group": "Pm-3m", "lattice_lengths_A": [3.775, 3.775, 3.775], "face": "(110)", "cells_in_the_ending": 1, "outer_planes_before_relaxing": "O, LaAlO at 1.3 Å, O₂ at 2.7 Å (the cut goes through a plane of O₂, and leaves it partly filled, with O)", "on_the_relaxed_bare_face": "each element's outermost atom lies at a depth of 0.0 Å for O, 0.9 Å for La and 1.1 Å for Al", "note": "The lattice lengths are the unstrained crystal's, and the bare levels the strained film's.", "hse06_gap_eV": 4.87, "r2scan_rvv10_gap_without_spin_orbit_coupling_eV": 4.0, "spin_orbit_coupling_included": true, "bare_ionisation_energy_eV": 7.34, "bare_electron_affinity_eV": 2.47}, "fit": "2 cells of LaAlO₃(110) on 1 of PbTi₃O₇(100), with [001] along [010], in 40.8 Å² and 136 atoms; the film is strained by +0.9% and +0.4% in the plane and −0.2% along its normal", "values": {"valence_offset_eV": -0.15, "conduction_offset_eV": 1.43, "work_of_separation_J_per_m2": 1.42, "shortest_distance_across_A": 1.79, "interface_dipole_eV": 1.45, "alignment": "straddling (type I), with the lower conduction edge in PbTi₃O₇ and the higher valence edge in PbTi₃O₇"}, "standard_errors": {}, "definitions": {"valence_offset_eV": "The film's valence edge less the substrate's.", "conduction_offset_eV": "The film's conduction edge less the substrate's.", "work_of_separation_J_per_m2": "The energy to part the interface into two relaxed slabs, with the film still strained.", "shortest_distance_across_A": "The shortest distance between an atom of the substrate and one of the film.", "interface_dipole_eV": "How far joining raises the film's levels against the substrate's, from where a common vacuum level puts them."}, "search": ["the learned potential PET-MAD, with D3's dispersion, relaxed 32 placings, and has a work of separation of 1.58 J/m² for this one", "PbTi₃O₇ ends, before relaxing and in one cell of its face, in PbO, O at 1.0 Å, TiO₂ at 1.6 Å, Ti at 2.0 Å (the cut goes through a plane of Pb₂O, and leaves it partly filled, with PbO)", "LaAlO₃ ends, before relaxing and in one cell of its face, in O, LaAlO at 1.3 Å, O₂ at 2.7 Å (the cut goes through a plane of O₂, and leaves it partly filled, with O)"], "other_endings": [], "bonding": "shortest distance across 1.79 Å (O–Ti, the film's atom first); contacts within 1.17 times their covalent radii and 0.7 Å of both atoms' shortest: O–Ti 2.4 per nm² at 1.79 Å, Al–O 2.4 per nm² at 2.07 Å, O–Pb 2.4 per nm² at 2.29 Å, La–O 9.8 per nm² at 2.47–2.85 Å, Al–Pb 2.4 per nm² at 2.97 Å", "structure": {"cell_A": [[3.808, 0.0, 0.0], [0.0, 10.722, 0.0], [0.0, 0.0, 51.84]], "symbols": "Pb O O O Ti O Ti O O Ti O O Ti O O Ti O Ti O O O Pb Pb O O O Ti O Ti O O Ti O O Ti O O Ti O Ti O O O Pb Pb O O O Ti O Ti O O Ti O O Ti O O Ti O Ti O O O Pb O La Al O O O La Al O O O La Al O O O La Al O O O La Al O O O La Al O O O La Al O O O La Al O O O La Al O O O La Al O O O La Al O O O La Al O O O La Al O O O La Al O O", "substrate_atoms": 66, "positions_from_the_learned_potential_A": [[2.68, 4.62, 6.76], [1.06, 6.36, 7.11], [0.9, 3.63, 7.77], [2.85, 0.63, 8.33], [2.87, 9.65, 8.57], [0.97, 9.14, 8.2], [0.98, 7.16, 8.66], [2.88, 7.55, 9.02], [0.95, 5.49, 9.65], [0.92, 3.53, 9.59], [2.83, 3.2, 9.73], [0.94, 1.58, 10.08], [2.84, 1.29, 10.23], [2.86, 9.93, 10.41], [0.96, 7.81, 10.96], [2.87, 8.14, 11.27], [2.86, 6.2, 11.6], [0.96, 5.78, 11.59], [0.94, 3.97, 11.62], [2.85, 1.45, 12.09], [2.86, 8.66, 12.95], [0.95, 0.26, 13.19], [2.86, 3.49, 13.28], [0.95, 5.81, 13.52], [0.95, 2.31, 14.32], [2.86, 10.49, 14.86], [2.86, 8.67, 14.89], [0.95, 8.26, 14.91], [0.95, 6.25, 15.24], [2.86, 6.67, 15.56], [0.95, 4.53, 16.06], [0.95, 2.54, 16.16], [2.86, 2.22, 16.32], [0.95, 0.59, 16.67], [2.86, 0.27, 16.83], [2.86, 9.01, 16.93], [0.95, 6.86, 17.43], [2.86, 7.28, 17.75], [2.86, 5.27, 18.08], [0.95, 4.86, 18.1], [0.95, 3.04, 18.13], [2.86, 0.5, 18.67], [2.86, 7.72, 19.47], [0.95, 10.04, 19.71], [2.86, 2.55, 19.8], [0.95, 4.88, 20.04], [0.95, 1.39, 20.8], [2.85, 9.58, 21.34], [2.85, 7.74, 21.41], [0.95, 7.3, 21.44], [0.95, 5.28, 21.78], [2.86, 5.71, 22.08], [0.95, 3.55, 22.68], [0.95, 1.73, 22.54], [2.86, 1.45, 22.9], [0.95, 10.5, 23.14], [2.86, 10.2, 23.25], [2.86, 8.12, 23.38], [0.95, 5.91, 24.0], [2.86, 6.3, 24.25], [2.86, 4.36, 24.89], [0.95, 4.12, 25.33], [0.95, 2.55, 26.28], [2.85, 10.33, 25.05], [2.86, 7.0, 25.84], [0.96, 8.88, 25.39], [0.95, 5.21, 45.08], [2.85, 6.16, 44.13], [0.95, 3.71, 44.0], [2.85, 3.43, 44.15], [0.95, 2.14, 42.9], [0.95, 4.78, 42.55], [2.85, 3.53, 41.39], [0.95, 6.24, 41.41], [2.85, 6.26, 41.41], [0.95, 4.97, 40.0], [0.95, 2.28, 40.14], [2.85, 0.88, 38.74], [0.95, 3.56, 38.74], [2.85, 3.56, 38.74], [0.95, 2.22, 37.41], [0.95, 4.9, 37.41], [2.85, 3.56, 36.08], [0.95, 0.88, 36.08], [2.85, 0.88, 36.08], [0.95, 4.9, 34.75], [0.95, 2.22, 34.75], [2.85, 0.88, 33.42], [0.95, 3.56, 33.42], [2.85, 3.56, 33.42], [0.95, 2.31, 31.99], [0.95, 4.97, 32.15], [2.85, 3.48, 30.73], [0.95, 0.88, 30.71], [2.85, 0.91, 30.85], [0.95, 4.77, 29.5], [0.95, 2.02, 29.17], [2.85, 1.02, 27.37], [0.95, 3.54, 28.11], [2.85, 3.53, 28.11], [0.95, 5.06, 26.87], [0.95, 10.57, 45.08], [2.85, 0.8, 44.13], [0.95, 9.07, 44.0], [2.85, 8.79, 44.15], [0.95, 7.51, 42.9], [0.95, 10.14, 42.55], [2.85, 8.89, 41.39], [0.95, 0.88, 41.41], [2.85, 0.9, 41.41], [0.95, 10.33, 40.0], [0.95, 7.64, 40.14], [2.85, 6.24, 38.74], [0.95, 8.92, 38.74], [2.85, 8.92, 38.74], [0.95, 7.58, 37.41], [0.95, 10.26, 37.41], [2.85, 8.92, 36.08], [0.95, 6.24, 36.08], [2.85, 6.24, 36.08], [0.95, 10.26, 34.75], [0.95, 7.58, 34.75], [2.85, 6.24, 33.42], [0.95, 8.92, 33.42], [2.85, 8.92, 33.42], [0.95, 7.63, 32.03], [0.95, 10.36, 32.23], [2.85, 8.98, 30.86], [0.95, 6.21, 30.76], [2.85, 6.24, 30.75], [0.94, 10.04, 29.79], [0.95, 7.39, 29.2], [2.85, 6.19, 28.13], [0.95, 9.05, 28.38], [2.85, 8.82, 28.19], [0.95, 10.37, 27.14]], "relaxed_positions_A": [[2.68, 4.62, 6.76], [1.06, 6.36, 7.11], [0.9, 3.63, 7.77], [2.85, 0.63, 8.33], [2.87, 9.65, 8.57], [0.97, 9.14, 8.2], [0.98, 7.16, 8.66], [2.88, 7.55, 9.02], [0.95, 5.49, 9.65], [0.92, 3.53, 9.59], [2.83, 3.2, 9.73], [0.94, 1.58, 10.08], [2.84, 1.29, 10.23], [2.86, 9.93, 10.41], [0.96, 7.81, 10.96], [2.87, 8.14, 11.27], [2.86, 6.2, 11.6], [0.96, 5.78, 11.59], [0.94, 3.97, 11.62], [2.85, 1.45, 12.09], [2.86, 8.66, 12.95], [0.95, 0.26, 13.19], [2.86, 3.49, 13.28], [0.95, 5.81, 13.52], [0.95, 2.31, 14.32], [2.86, 10.49, 14.86], [2.86, 8.67, 14.89], [0.95, 8.26, 14.91], [0.95, 6.25, 15.24], [2.86, 6.67, 15.56], [0.95, 4.53, 16.06], [0.95, 2.54, 16.16], [2.86, 2.22, 16.32], [0.95, 0.59, 16.67], [2.86, 0.27, 16.83], [2.86, 9.01, 16.93], [0.95, 6.86, 17.43], [2.86, 7.28, 17.75], [2.86, 5.27, 18.08], [0.95, 4.86, 18.1], [0.95, 3.04, 18.13], [2.86, 0.5, 18.67], [2.86, 7.72, 19.47], [0.95, 10.04, 19.71], [2.86, 2.55, 19.8], [0.95, 4.88, 20.04], [0.95, 1.39, 20.8], [2.86, 9.58, 21.33], [2.86, 7.74, 21.43], [0.95, 7.29, 21.44], [0.95, 5.28, 21.79], [2.86, 5.71, 22.08], [0.95, 3.55, 22.63], [0.95, 1.72, 22.55], [2.86, 1.44, 22.89], [0.95, 10.5, 23.15], [2.86, 10.19, 23.26], [2.86, 8.11, 23.37], [0.95, 5.89, 23.99], [2.86, 6.28, 24.26], [2.85, 4.35, 24.91], [0.95, 4.11, 25.38], [0.95, 2.56, 26.34], [2.85, 10.3, 25.06], [2.86, 6.99, 25.84], [0.95, 8.89, 25.44], [0.95, 5.21, 45.14], [2.85, 6.17, 44.19], [0.95, 3.72, 44.06], [2.85, 3.44, 44.21], [0.95, 2.15, 42.96], [0.95, 4.78, 42.61], [2.85, 3.53, 41.45], [0.95, 6.25, 41.47], [2.85, 6.27, 41.47], [0.95, 4.98, 40.05], [0.95, 2.28, 40.19], [2.85, 0.89, 38.8], [0.95, 3.57, 38.8], [2.85, 3.57, 38.8], [0.95, 2.23, 37.47], [0.95, 4.91, 37.47], [2.85, 3.57, 36.14], [0.95, 0.89, 36.14], [2.85, 0.89, 36.14], [0.95, 4.91, 34.81], [0.95, 2.23, 34.81], [2.85, 0.89, 33.48], [0.95, 3.57, 33.48], [2.85, 3.57, 33.48], [0.95, 2.32, 32.03], [0.95, 4.96, 32.18], [2.85, 3.5, 30.79], [0.95, 0.89, 30.76], [2.85, 0.92, 30.86], [0.95, 4.79, 29.53], [0.95, 2.02, 29.2], [2.85, 1.02, 27.52], [0.95, 3.55, 28.15], [2.85, 3.54, 28.16], [0.95, 5.06, 26.9], [0.95, 10.58, 45.14], [2.85, 0.8, 44.19], [0.95, 9.08, 44.06], [2.85, 8.8, 44.21], [0.95, 7.51, 42.96], [0.95, 10.15, 42.61], [2.85, 8.9, 41.45], [0.95, 0.89, 41.47], [2.85, 0.91, 41.47], [0.95, 10.34, 40.05], [0.95, 7.65, 40.19], [2.85, 6.25, 38.8], [0.95, 8.93, 38.8], [2.85, 8.93, 38.8], [0.95, 7.59, 37.47], [0.95, 10.27, 37.47], [2.85, 8.93, 36.14], [0.95, 6.25, 36.14], [2.85, 6.25, 36.14], [0.95, 10.27, 34.81], [0.95, 7.59, 34.81], [2.85, 6.25, 33.48], [0.95, 8.93, 33.48], [2.85, 8.93, 33.48], [0.95, 7.64, 32.07], [0.95, 10.36, 32.26], [2.85, 8.99, 30.91], [0.95, 6.22, 30.8], [2.85, 6.26, 30.79], [0.95, 10.06, 29.81], [0.95, 7.4, 29.24], [2.85, 6.2, 28.18], [0.95, 9.06, 28.41], [2.85, 8.82, 28.2], [0.95, 10.39, 27.17]], "largest_force_eV_per_A": 0.068}, "notes_on_the_results": {"warnings": ["PbTi₃O₇'s bare levels, and so the dipole, are those of its partly filled plane, and may be far from a real surface's. So may the line-up, where the crystals hardly bond.", "LaAlO₃'s bare levels, and so the dipole, are those of its partly filled plane, and may be far from a real surface's. So may the line-up, where the crystals hardly bond.", "The joined cell has rearranged, moving an atom of O in PbTi₃O₇ by 1.7 Å, and another search could end elsewhere.", "The crystals have begun to react or mix, and the values include that. These atoms have lost at least half of their shortest bonds to their own crystal, and are bonded to the other: 1 O of PbTi₃O₇ (from Ti to Al)."]}, "run_times": ["structure search with the learned potential PET-MAD and D3 (136 atoms): 347 s on 16 vCPUs (AMD EPYC).", "r²SCAN+rVV10 potentials and edges of a bulk crystal in our DFT code, 2 runs (5 to 22 atoms): 4 to 18 s each on 16 vCPUs (AMD EPYC).", "HSE06 band edges of a bulk crystal in our DFT code (22 atoms): 10 s on 60 vCPUs (AMD EPYC).", "HSE06 band edges of a bulk crystal in our DFT code (5 atoms): 5 s on 16 vCPUs (AMD EPYC).", "r²SCAN+rVV10 relaxation of a slab in our DFT code, 3 runs (66 to 136 atoms): 40 to 316 s each on 16 vCPUs (AMD EPYC, Intel Xeon).", "r²SCAN+rVV10 single point of a slab in our DFT code, 3 runs (66 to 136 atoms): 30 to 113 s each on 16 vCPUs (AMD EPYC, Intel Xeon)."]}